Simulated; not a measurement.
{"formula": "Gd5YN6", "space_group": "C2/m", "property": "magnetic ground state among collinear orders", "method": {"name": "r²SCAN", "program": "dft", "known_error": "On compounds whose moments are Gd's in our tests, it told rightly whether a magnet has a net moment or is an antiferromagnet in 74 of 88, and gave a net moment to 14 of the 68 antiferromagnets. Its competing phases and elements may have used any of our builds. Put on one zero, their energies agreed within 0.13 meV per atom in nine of ten, but about one magnetic run in fifty ended in another state."}, "notes": ["The moments are spins alone, and a site's is that within a sphere whose radius is about 0.4 of its atom's shortest bond.", "A label such as Gd1 counts that element's sites, in the structure's order.", "The polarisation is averaged over about 0.1 eV.", "r²SCAN can choose the wrong magnetic order in a metal."], "caution": "Some of these results are doubtful; see the notes after them.", "structure": {"cell": {"a": 6.077, "b": 10.525, "c": 6.076, "beta": 109.47}, "sites": [["Gd", "2a", 0, 0, 0], ["Gd", "4g", 0, 0.3336, 0], ["Gd", "4h", 0, 0.1667, 0.5], ["Y", "2d", 0, 0.5, 0.5], ["N", "4i", 0.2519, 0, 0.7489], ["N", "8j", 0.2485, 0.3345, 0.7488]], "relaxed_in": "r²SCAN", "starting_structure": "a guess, made by putting other elements into another crystal's structure, and relaxing or resizing it with learned potentials"}, "values": {"magnetic_order": "ferromagnetic", "kind_of_order_is_decided_in_this_method": true, "net_moment_μB_per_formula_unit": 35.0, "magnetisation_T": 2.23, "site_moments_μB": {"Gd1": 6.92, "Gd2": 6.92, "Gd3": 6.92, "N1": -0.11, "N2": -0.11}, "spin_polarisation_at_fermi_level_percent": 100, "whole_band_gap_of_the_insulating_spin_eV": 1.25, "list_of_orders": [{"order": "parallel spins", "energy_meV_per_magnetic_atom": 0}, {"order": "spins opposed in none of the Gd2–Gd2 pairs at 3.51 Å, none of the Gd1–Gd2 pairs at 3.51 Å, none of the Gd3–Gd3 pairs at 3.51 Å, half of the Gd2–Gd3 pairs at 3.51 Å, half at 4.96 Å and half of the Gd1–Gd3 pairs at 4.96 Å", "energy_meV_per_magnetic_atom": 5.1}, {"order": "spins opposed in 2/3 of the Gd2–Gd2 pairs at 3.51 Å, 1/3 of the Gd1–Gd2 pairs at 3.51 Å, 1/3 of the Gd3–Gd3 pairs at 3.51 Å, 1/4 of the Gd2–Gd3 pairs at 3.51 Å, half at 4.96 Å and half of the Gd1–Gd3 pairs at 4.96 Å", "energy_meV_per_magnetic_atom": 5.7}, {"order": "spins opposed in none of the Gd2–Gd2 pairs at 3.51 Å, none of the Gd1–Gd2 pairs at 3.51 Å, none of the Gd3–Gd3 pairs at 3.51 Å, all of the Gd2–Gd3 pairs at 3.51 Å, all at 4.96 Å and all of the Gd1–Gd3 pairs at 4.96 Å", "energy_meV_per_magnetic_atom": 8.6}]}, "ground_state": {"method": "r²SCAN", "program": "dft", "energy_above_hull_meV_per_atom": 2}, "notes_on_the_results": {"notes": ["By their coarse meshes of k-points, the list's energies can be several meV off.", "The pairs that N bridges at over 140° are Gd–N–Gd at 4.96 Å (179°).", "This is the lowest state found from 27 collinear starts. The list's distances and energies, per Gd, are from rougher runs with fewer k-points, on the structure relaxed from parallel spins. With the full k-points, and relaxed only where that promised a gain, the best other state lies 4.9 meV per Gd higher. The gap depends on the magnetic order: on the k-points of the final runs in r²SCAN, an order with opposed spins at +4.9 meV per Gd has a gap of about 0.4 eV, where the given order has none. The list leaves out further states, from +6.5 up.", "It is a half-metal, with its gap in the minority spin.", "The ground state's bands, in r²SCAN, touch or overlap only slightly, and that functional can close a real gap."]}}